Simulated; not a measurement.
{"reaction": "GeH2(CH3)2 + Al(CH3)3 → GeH(CH3)3 + AlH(CH3)2", "what": "Exchange of ligands in the gas: H on Ge changes places with CH3 on the Al of Al(CH3)3.", "about": "One reaction of two uncharged molecules in the gas. The first is a precursor for atomic layer or chemical vapour deposition, a fragment of one or the product of its earlier exchanges, and the other a co-reactant, etchant, by-product or radical that it may meet. Such reactions run where doses overlap, and are only analogues of those on a surface. The reaction was listed by rule, so the same pair may react faster in another way, and its molecules may never have been made. Each is taken as a monomer, though some, such as BH3 and many of Al's, dimerise. Formulas show which atoms are joined, and no multiple bonds.", "method": {"program": "PySCF 2.15.1, in Gaussian basis sets with density fitting. Elements beyond Kr have scalar-relativistic core potentials, and lighter ones no relativity.", "search": "The learned potential OrbMol-v2 searched each molecule's shapes, conformers and spins. It sought the path from random guesses with the bonds half made, and by drawing the free molecules together, and followed each saddle down on both sides. Isomers of one complex are taken to interconvert freely.", "structures": "The lowest few forms of each molecule and the lowest path's saddles were relaxed in ωB97X-D3(BJ), in def2-TZVP with def2-SVP on C and H. So were that path's intermediates, and the reactants' complex and the deepest one where the potential binds them by over 34 kJ/mol, in one whole spin. That functional also gave the harmonic vibrations (by finite differences), the dipoles, the Mayer bond orders and the Hirshfeld charges, whose free atoms are spherical, spin-restricted Hartree–Fock ones.", "energies": "Single points on those structures in def2-TZVPD, with no counterpoise correction. ωB97M-V is the main method, and each molecule has the spin that is lowest in it. Open shells are unrestricted, and so is a singlet saddle, pair's complex or molecule with a partly filled d shell, where ωB97X-D3(BJ) finds that lower. Those states were tested for stability only in that functional, from which the others start. The d⁰ molecules of Cr, Ru and Os were tested too, unless a doubt says otherwise, but are taken as open shells only where all four functionals prefer that by 8 kJ/mol or more, since exact exchange favours it. Other singlet molecules are restricted and untested. r²SCAN has no exact exchange, and usually puts barriers too low. Spin–orbit coupling is left out, but for the levels of free O, OH and halogen atoms, which are from separate first-order PBE0 runs in our DFT code.", "CCSD(T)": "On restricted Hartree–Fock orbitals with a frozen core, in def2-TZVPP, plus MP2's change on going to def2-QZVPP. It isn't extrapolated to a complete basis. Transition metals' outer s and p shells, and the d shells of Ga to Br and In to I, are correlated in these valence bases with no counterpoise correction, which overbinds their saddles and complexes (by up to 26 kJ/mol, or 39%, in a few tests in MP2).", "thermal_terms": "Ideal gases at 1 bar, of rigid rotors with unscaled harmonic vibrations, each in one conformer. The entropy of modes under about 100 cm⁻¹ is damped by Grimme's formula. All the methods share these terms.", "rates": "Transition-state theory from the free reactants over each saddle, with Eckart's tunnelling. That is in series with their meeting, as hard spheres 5 Å across, and with the products' parting, by detailed balance with such a meeting (or for a single product, with its falling apart at kT/h). They're forward rates, in the limit of high pressure, with any complex in a steady state. An error of 10 kJ/mol changes one eightfold at 300 °C. The shared entropies' error can be tenfold too, and isn't in the spread."}, "known_errors": ["Against measurements on small molecules, ωB97M-V missed three of our five marks. Its reaction enthalpies are off by 7 kJ/mol on average (8%) in 27 cases with no transition metal, which passed, and by 20 (24%) in 14 with one, which missed. Its 16 rates of abstraction are off threefold on average, which passed. Its 12 other rates are off twentyfold, and their changes between like cases by 106%, which missed. The worst are its only two of transition metals: Ti(NMe2)4 with NH3 is ten million times too slow, for no known reason, and Fe(CO)4 with H2, which changes spin, 20,000 times too fast. Its 20 activation energies are off by 7 kJ/mol (42%), which missed. In that order CCSD(T), which lacks that Ti case, is off by 6%, 16%, elevenfold, eightfold and 21%. Four more cases have no calculated rate. Nearly all the rates are of silanes and germanes, and none is of Mo, W, Ru, Rh or Ir, nor of an exchange between centres, a silylation, an addition to an oxo or a transfer of O.", "In 47 random cases with a rate, most of them small, a separate search from other random starts gave one over ten times higher in 1 (2%), by 300,000 times, and over ten times lower in 2.", "DFT refines only the potential's lowest saddle for a stage, unless that fails. "], "molecules": {"GeH2(CH3)2": {"spin": "singlet", "reacting_bonds": ["Ge–H 1.54 Å, order 0.95"], "charges_e": ["Ge +0.32"], "dipole_D": 0.74, "symmetry_number": 2}, "Al(CH3)3": {"spin": "singlet", "reacting_bonds": ["Al–C 1.96 Å, order 1.05"], "dipole_D": 0.01, "symmetry_number": 6}, "GeH(CH3)3": {"spin": "singlet", "reacting_bonds": ["Ge–C 1.95 Å, order 1.05"], "charges_e": ["Ge +0.36"], "dipole_D": 0.56, "symmetry_number": 3}, "AlH(CH3)2": {"spin": "singlet", "reacting_bonds": ["Al–H 1.59 Å, order 0.94"], "charges_e": ["Al +0.55"], "dipole_D": 0.75, "symmetry_number": 2}}, "reaction_enthalpy_at_298_K_kJ_mol": {"ωB97M-V": 12.4, "PW6B95-D3(BJ)": 13.3, "PBE0-D3(BJ)": 12.8, "r²SCAN-D4": 14.8, "CCSD(T)": 9.8, "range": "5.0 kJ/mol, 40% of their mean size", "signs": "agree"}, "of_which_zero_point_kJ_mol": 0.0, "reaction_entropy_at_298_K_J_mol_K": 0.1, "ωB97M-V_reaction_free_energy_at_1_bar_kJ_mol": {"100 °C": 12.2, "200 °C": 11.8, "300 °C": 11.3, "400 °C": 10.8}, "paths": [{"whole_spin": "singlet", "tries": 128, "path": "The lowest found. A lower one may exist.", "stages": [{"saddle_between": "the reactants' complex and the products' complex, by descents on the potential, whose saddle is like this one", "imaginary_mode_cm-1": "280i", "enthalpy_over_the_free_reactants_at_298_K_kJ_mol": {"ωB97M-V": 94.1, "PW6B95-D3(BJ)": 84.9, "PBE0-D3(BJ)": 80.6, "r²SCAN-D4": 80.7, "CCSD(T)": 94.6, "range": "14.0 kJ/mol, 16% of their mean size", "signs": "agree"}, "of_which_zero_point_kJ_mol": 9.1, "entropy_at_298_K_J_mol_K": -182.0, "parting": ["Ge–H 1.82 Å, order 0.36", "Al–C 2.08 Å, order 0.70"], "forming": ["Ge–C 2.42 Å, order 0.44", "Al–H 1.66 Å, order 0.50"], "other_bonds_between_the_two": ["Ge–Al 2.72 Å, order 0.25"], "charge_on_the_first_reactants_atoms_e": 0.09, "structure_Å": "C 0.00 0.00 0.00; H -0.12 1.03 0.36; H 0.47 0.03 -0.99; H -1.00 -0.46 -0.07; Ge 1.10 -1.01 1.25; H 2.51 -0.13 0.51; H 0.11 -1.45 2.37; C 1.94 -2.66 0.64; H 2.76 -2.93 1.32; H 1.21 -3.48 0.64; H 2.36 -2.53 -0.37; Al 3.21 0.62 1.81; C 1.92 -0.02 3.30; H 2.63 0.59 3.90; H 1.95 -1.02 3.76; H 0.93 0.43 3.49; C 4.94 -0.24 2.13; H 4.84 -1.34 2.21; H 5.40 0.11 3.07; H 5.66 -0.03 1.32; C 2.92 2.55 1.59; H 3.50 2.96 0.75; H 3.23 3.11 2.49; H 1.86 2.79 1.40"}], "lowest_complexes_found": [{"what": "the products' complex", "enthalpy_over_the_free_reactants_at_298_K_kJ_mol": {"ωB97M-V": -19.1, "PW6B95-D3(BJ)": -22.2, "PBE0-D3(BJ)": -24.3, "r²SCAN-D4": -20.6, "range": "5.2 kJ/mol, 24% of their mean size", "signs": "agree"}, "entropy_at_298_K_J_mol_K": -152.5, "parting": ["Ge–H 3.09 Å, order 0.02", "Al–C 3.70 Å, order 0.00"], "forming": ["Ge–C 1.94 Å, order 1.08", "Al–H 1.60 Å, order 0.90"], "other_bonds_between_the_two": ["Ge–Al 3.11 Å, order 0.14", "H–Al 1.92 Å, order 0.20"], "charge_on_the_first_reactants_atoms_e": 0.07}]}], "rates": {"°C": [100, 200, 300, 400], "log10_rate_constant_cm3_per_molecule_and_s": {"ωB97M-V": [-29.1, -26.1, -24.1, -22.7], "PW6B95-D3(BJ)": [-27.8, -25.1, -23.3, -22.0], "PBE0-D3(BJ)": [-27.2, -24.6, -22.9, -21.7], "r²SCAN-D4": [-27.2, -24.6, -22.9, -21.7], "CCSD(T)": [-29.1, -26.1, -24.2, -22.8], "range": [1.9, 1.5, 1.3, 1.1]}, "ωB97M-V_log10_chance_per_collision": [-19.6, -16.7, -14.7, -13.4], "ωB97M-V_limited_at_300_°C_by": "a saddle", "ωB97M-V_tunnelling_factor_at_the_highest_saddle": [1.1, 1.0, 1.0, 1.0]}, "run_times": ["search over shapes, conformers and spins, with the learned potential OrbMol-v2, 4 runs (10 to 14 atoms): 13 to 26 s each on 4 vCPUs (AMD EPYC, Intel Xeon).", "ωB97X-D3(BJ) relaxations and vibrations, and single points in four functionals, in PySCF, 4 runs (10 to 14 atoms): 106 to 320 s each on 4 vCPUs (AMD EPYC).", "search for a reaction's path, with the learned potential OrbMol-v2, 2 runs (24 atoms): 869 to 937 s each on 16 vCPUs (AMD EPYC).", "ωB97X-D3(BJ) saddle search and vibrations, and single points in four functionals, in PySCF (24 atoms): 1,666 s on 8 vCPUs (AMD EPYC).", "ωB97X-D3(BJ) relaxation of a complex, its vibrations, and single points in four functionals, in PySCF (24 atoms): 3,108 s on 8 vCPUs (AMD EPYC).", "CCSD(T) in a triple-zeta basis, and MP2 in that and a quadruple-zeta one, in PySCF (24 atoms): 5,353 s on 32 vCPUs (AMD EPYC).", "CCSD(T) in a triple-zeta basis, and MP2 in that and a quadruple-zeta one, in PySCF, 2 runs (11 to 13 atoms): 311 to 398 s each on 8 vCPUs (AMD EPYC, Intel Xeon).", "CCSD(T) in a triple-zeta basis, and MP2 in that and a quadruple-zeta one, in PySCF (14 atoms): 494 s on 16 vCPUs (AMD EPYC).", "CCSD(T) in a triple-zeta basis, and MP2 in that and a quadruple-zeta one, in PySCF (10 atoms): 158 s on 4 vCPUs (AMD EPYC)."]}